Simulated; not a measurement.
{"material": "P2₁/m Pt₆Si₅(001) on Fm-3m LaAs(100)", "family": "metals on semiconductors and insulators", "design": {"substrate": "LaAs", "film": "Pt6Si5", "fit": 1}, "method": "Our DFT code. r²SCAN+rVV10 with PAW at 480 eV and a dipole correction, on two stoichiometric slabs that meet at one interface, in vacuum. A metal's slab is about 12 Å thick, and another's about 18 to 22 Å, or less in the densest crystals. The learned potential PET-MAD, with D3, thins the strained film, relaxes each slab's far face, and searches the placings of a few stored endings. It moves a magnetic metal, and some other magnets, only as a whole, and those thin as a usual metal does. For up to three pairs of endings, DFT then relaxes up to 6 Å on each side of the interface, with the rest of the film rigid, and the same atoms of each slab alone. The values are those of the pair with the highest work of separation less the cost of its two cuts, which is the potential's less what the bare slabs gain in DFT. Band edges are the unstrained bulk crystals' in HSE06, plus spin–orbit shifts from r²SCAN in VASP where an element is as heavy as Cu (in a magnet, only with Se, Br, Te or I). They are lined up by the atoms' potentials in each slab's middle, and followed to the interface along any field there. Where a metal's carriers enter r²SCAN's own bands, they are read just behind the relaxed atoms. The crystals were relaxed once beforehand in VASP's r²SCAN+rVV10, and PET-MAD ranked their faces.", "check_against_measurements": {"summary": "The barriers were compared with published measurements on 249 pairs, whatever face was measured and with a pair's two barriers related by its measured gap, and were 0.45 eV off for electrons and 0.53 for holes (root mean square), with the largest misses on wide gaps. Their differences between two substrates under one metal beat predicting none, though for electrons only narrowly without the gaps of over 5 eV, but those between two metals on one substrate didn't: they were 0.44 eV off against 0.38, though 70% of those measured at 0.2 eV or more had the right sign. The works were compared with those of 62 pairs, mostly from liquid drops on ceramics or glass and then raised by 28% (the median by which the solid metals' calculated surface energies exceed their liquids' measured surface tensions), and were 0.76 J/m² too high on average, most of all on nitrides, SiC and diamond, and their differences were worse than predicting none (1.04 against 0.54 J/m²). The dipole is unchecked. Where two metals' barriers were calculated to differ by 0.65 eV or more, the measured difference was typically a third of that, so a ranking of metals is the calculation's, and may not hold in real contacts. The 25 electron barriers that were calculated at 0.6 eV or less, with 1.5 eV or more for holes, were 0.5 eV too low on average. About a fifth of the library was added after this comparison: most of its magnets, ordered alloys and semimetals, every crystal of over 24 atoms, and those with Pr, Nd or a noble gas. Eleven electron barriers with those metals, seven of them Cr's, were then 0.77 eV off, or 0.43 without Cr on BN, which was 2.2 eV too low. Three more were stopped unfinished.", "properties": {"electron barrier": {"bar": "missed, with an error in a change of substrate of 0.63 eV, against a bar of 0.40 and 1.31 for predicting no change", "least_change_taken_as_resolved": "0.65 eV"}, "hole barrier": {"bar": "missed, with an error in a change of substrate of 0.80 eV, against a bar of 0.40 and 1.71 for predicting no change", "least_change_taken_as_resolved": "0.8 eV"}}, "failed": {"a barrier's change between two metals on one substrate": "an error of 0.44 eV, against a bar of 0.40 and 0.38 for predicting no change", "work of separation": "an error in a change of 1.04 J/m², against a bar of 0.45 and 0.54 for predicting no change"}}, "known_limit": "Against measurements of liquid metals on crystals with a gap, this method's works of separation did worse than predicting no change. They are those of ideal, clean faces, and can be many times the measured ones, above all on diamond, SiC and nitrides. Our DFT code often warns that a k-mesh, which is shifted off Γ, lacks the crystal's symmetry. For 107 bulk crystals with that warning, the HSE06 gaps were within 0.1 eV of VASP's. Its effect on the slabs is untested.", "no_result": "LaAs has no gap in HSE06 with spin–orbit coupling.", "run_times": ["r²SCAN+rVV10 potentials and edges of a bulk crystal in our DFT code (2 atoms): 5 s on 16 vCPUs (AMD EPYC).", "HSE06 band edges of a bulk crystal in our DFT code (2 atoms): 5 s on 16 vCPUs (AMD EPYC).", "structure search with the learned potential PET-MAD and D3 (206 atoms): 961 s on 16 vCPUs (AMD EPYC)."]}